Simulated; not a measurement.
{"material": "amorphous Si₅₃Al₄₁Ti₆ oxynitride with 26% N", "family": "silicate, aluminate and oxynitride glasses", "design": {"Al": 41, "Mg": 0, "Sr": 0, "La": 0, "Y": 0, "Sc": 0, "Ta": 0, "Ti": 6, "nitrogen": 26}, "nominal_atomic_percent": {"Si": 20.48, "Al": 15.84, "Ti": 2.32, "O": 45.41, "N": 15.96}, "method": "One small cell of this glass, which a learned potential quenched from the melt. r²SCAN in the DFT code relaxed the atoms without spin, in a cell whose volume the potential had set, and HSE06 was run on the result. A gap lies between a cell's highest filled and lowest empty levels at Γ, so tail and defect states count. The formation energy is from the elements' crystals and O₂ and N₂ molecules, with no correction. The quench is many orders of magnitude faster than any real melt's, and the glass has no hydrogen or pores, so a deposited film may be denser or lighter. This composition may crystallise, unmix or lose nitrogen when it is really melted.", "check_against_measurements": "None of these values has been checked against measurements.", "atoms_in_the_cell": {"Al": 13, "N": 13, "O": 38, "Si": 17, "Ti": 2}, "shows_crystalline_order": false, "formation_energy_ev_per_atom": -2.458, "r2scan_gap_ev": 1.836, "hse06_gap_ev": 3.066, "relaxation": {"converged": true, "steps": 7, "energy_change_ev": -0.153, "largest_force_left_ev_per_angstrom": 0.04}, "structure_from_the_learned_potential": {"cubic_cell_side_angstrom": 10.107, "positions_angstrom": {"Al": [[5.707, 4.147, 5.538], [8.268, 9.156, 0.126], [5.295, 9.025, 1.295], [1.423, 6.002, 3.064], [4.804, 6.925, 4.076], [2.637, 0.583, 3.893], [1.004, 7.866, 0.41], [5.559, 1.411, 3.725], [1.694, 6.154, 7.862], [8.571, 3.921, 7.221], [9.746, 7.24, 5.427], [3.512, 3.605, 3.483], [8.05, 0.076, 4.896]], "N": [[8.222, 4.47, 3.273], [2.495, 2.176, 3.018], [2.021, 4.264, 7.344], [3.289, 6.882, 8.208], [4.447, 9.514, 7.459], [8.582, 5.903, 0.707], [1.836, 4.392, 4.269], [0.079, 7.13, 3.628], [7.829, 0.849, 0.227], [4.386, 4.467, 9.344], [0.89, 6.293, 6.268], [2.032, 6.979, 1.552], [7.527, 7.125, 2.876]], "O": [[4.391, 0.355, 4.629], [5.679, 7.028, 8.443], [5.91, 5.737, 1.05], [8.579, 9.475, 3.422], [8.573, 5.409, 8.075], [1.592, 0.346, 5.233], [4.535, 2.101, 7.155], [3.987, 4.429, 2.052], [4.951, 3.03, 4.344], [8.183, 6.391, 5.419], [4.932, 7.928, 5.415], [4.758, 4.791, 6.876], [0.602, 6.564, 9.246], [7.258, 1.607, 4.025], [8.635, 2.676, 8.404], [8.604, 7.975, 8.994], [4.315, 8.832, 10.008], [0.396, 1.551, 9.942], [5.619, 0.619, 1.959], [8.825, 3.197, 0.897], [9.549, 8.497, 1.264], [7.301, 3.621, 5.988], [9.816, 3.803, 5.907], [0.593, 4.47, 2.107], [6.607, 9.902, 5.779], [5.322, 1.119, 9.49], [5.918, 5.553, 4.368], [9.908, 2.354, 3.436], [4.713, 7.899, 2.514], [9.153, 1.247, 5.673], [1.557, 9.28, 9.699], [2.658, 9.41, 2.746], [3.047, 6.774, 3.838], [6.002, 3.047, 1.004], [2.821, 1.404, 8.819], [6.835, 8.274, 0.781], [9.504, 8.952, 5.9], [0.653, 0.466, 7.63]], "Si": [[1.349, 0.605, 9.06], [4.623, 5.787, 8.212], [7.161, 6.693, 1.288], [5.023, 4.383, 0.834], [6.284, 1.486, 0.623], [9.033, 4.536, 1.729], [8.952, 2.082, 9.85], [1.144, 4.67, 5.881], [4.334, 0.893, 8.243], [0.267, 0.228, 6.102], [1.141, 3.171, 3.175], [5.086, 9.443, 5.839], [9.03, 6.432, 9.188], [2.998, 7.869, 2.539], [9.058, 8.067, 2.842], [7.591, 5.88, 4.03], [4.381, 8.138, 8.549]], "Ti": [[8.526, 2.91, 4.503], [3.484, 3.417, 7.991]]}}, "structure_relaxed_by_dft": {"cubic_cell_side_angstrom": 10.107, "positions_angstrom": {"Al": [[5.705, 4.148, 5.569], [8.273, 9.155, 0.129], [5.301, 9.019, 1.3], [1.426, 6.028, 3.083], [4.815, 6.94, 4.085], [2.612, 0.569, 3.855], [1.016, 7.85, 0.422], [5.571, 1.415, 3.749], [1.69, 6.171, 7.88], [8.579, 3.924, 7.214], [9.742, 7.237, 5.434], [3.517, 3.602, 3.489], [8.07, 0.037, 4.935]], "N": [[8.23, 4.454, 3.275], [2.498, 2.182, 3.005], [2.025, 4.239, 7.34], [3.291, 6.887, 8.21], [4.445, 9.519, 7.462], [8.572, 5.902, 0.705], [1.849, 4.411, 4.255], [0.081, 7.144, 3.641], [7.824, 0.858, 0.215], [4.382, 4.484, 9.354], [0.886, 6.288, 6.288], [2.051, 6.958, 1.555], [7.521, 7.112, 2.891]], "O": [[4.392, 0.348, 4.612], [5.681, 7.023, 8.442], [5.903, 5.748, 1.043], [8.541, 9.464, 3.428], [8.57, 5.401, 8.086], [1.579, 0.318, 5.194], [4.488, 2.12, 7.166], [4.002, 4.426, 2.065], [4.945, 3.029, 4.369], [8.181, 6.386, 5.419], [4.955, 7.929, 5.436], [4.739, 4.814, 6.874], [0.584, 6.562, 9.26], [7.266, 1.603, 4.02], [8.661, 2.652, 8.375], [8.598, 7.986, 8.978], [4.339, 8.829, 10.002], [0.384, 1.508, 9.952], [5.617, 0.623, 1.94], [8.831, 3.222, 0.851], [9.552, 8.489, 1.268], [7.308, 3.635, 5.976], [9.824, 3.819, 5.885], [0.594, 4.465, 2.096], [6.608, 9.92, 5.809], [5.309, 1.169, 9.477], [5.911, 5.547, 4.378], [9.921, 2.375, 3.434], [4.714, 7.915, 2.527], [9.164, 1.244, 5.664], [1.556, 9.251, 9.674], [2.644, 9.405, 2.704], [3.054, 6.807, 3.857], [6.005, 3.054, 1.009], [2.814, 1.398, 8.834], [6.835, 8.264, 0.769], [9.482, 8.959, 5.891], [0.677, 0.463, 7.611]], "Si": [[1.352, 0.582, 9.052], [4.61, 5.789, 8.22], [7.162, 6.69, 1.305], [5.023, 4.396, 0.832], [6.281, 1.503, 0.612], [9.036, 4.539, 1.724], [8.959, 2.077, 9.83], [1.149, 4.684, 5.869], [4.331, 0.901, 8.235], [0.272, 0.218, 6.086], [1.153, 3.186, 3.149], [5.093, 9.446, 5.844], [9.02, 6.434, 9.188], [2.996, 7.865, 2.543], [9.063, 8.072, 2.849], [7.586, 5.864, 4.04], [4.391, 8.134, 8.543]], "Ti": [[8.551, 2.891, 4.501], [3.425, 3.381, 8.058]]}}, "run_times": ["a learned potential's quench at 7 K/ps in LAMMPS, 4 melts to a run, 4 runs (399 to 401 atoms): 4,850 to 5,254 s each on 4 vCPUs (AMD EPYC).", "a learned potential's quench of 6 small cells in LAMMPS (80 atoms): 336 s on 4 vCPUs (AMD EPYC).", "r²SCAN relaxation, 6 runs (80 to 83 atoms): 13 to 75 s each on 16 vCPUs (AMD EPYC, Intel Xeon).", "r²SCAN single point, 6 runs (80 to 83 atoms): 6 to 19 s each on 16 vCPUs (AMD EPYC, Intel Xeon).", "HSE06 single point, 6 runs (80 to 83 atoms): 13 to 25 s each on 16 vCPUs (AMD EPYC, Intel Xeon)."]}